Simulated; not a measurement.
{"formula": "KNa3TcO5", "space_group": "C2/m", "property": "Bader charges", "method": {"name": "r²SCAN, with Bader's analysis of the density", "program": "our DFT code", "known_error": "In our tests on over 100 crystals, our DFT code's and VASP's mean charges of an element differed by 0.01 e in the median, and by about 0.3 e at most, in perchlorates, where our DFT code's match a calculation with all the electrons."}, "notes": ["Sites are numbered by element in the order of the structure's list, and are given only where an element's atoms differ by 0.05 e or more.", "A Bader charge is not an oxidation state: in a salt it's usually smaller, and in an alloy it also counts how the atoms share the space.", "Our own script averages the atoms' charges, and gives any maximum of the density on a bond between two like atoms of a non-metal or metalloid to those atoms.", "The remaining notes are on the crystal's structure and ground state.", "r²SCAN can choose the wrong magnetic order, or give one to a crystal that really has none."], "caution": "The crystal's structure or ground state is in some doubt; see the notes after the results.", "structure": {"cell": {"a": 8.924, "b": 7.449, "c": 8.945, "beta": 103.99}, "sites": [["K", "4g", 0, 0.2491, 0], ["Na", "4i", 0.3129, 0, 0.2343], ["Na", "8j", 0.0967, 0.2432, 0.3864], ["Tc", "4i", 0.1936, 0, 0.7656], ["O", "4i", 0.023, 0, 0.2391], ["O", "4i", 0.2474, 0, 0.969], ["O", "4i", 0.4048, 0, 0.7498], ["O", "8j", 0.1649, 0.2135, 0.6572]], "relaxed_in": "r²SCAN", "starting_structure": "a guess, made by putting other elements into another crystal's structure, and relaxing or resizing it with learned potentials"}, "values": {"mean_charges_e": {"K": 0.85, "Na": 0.87, "Tc": 2.42, "O": -1.18}, "charges_of_unlike_sites_e": {"O1": -1.22, "O2": -1.05, "O3": -1.23, "O4": -1.19}, "mean_basin_volumes_Å3": {"K": 18.9, "Na": 8.6, "Tc": 10.7, "O": 17.7}}, "ground_state": {"method": "r²SCAN", "program": "our DFT code", "energy_above_hull_meV_per_atom": 0, "magnetic_order": "antiferromagnetic"}, "notes_on_the_results": {"notes": ["The remaining notes are on the crystal's structure and ground state.", "Without a U, the gap in r²SCAN of a compound with moments on an open d shell can be several times too narrow."]}, "run_times": {"this_property": ["Our DFT code, r²SCAN single point with Bader charges (40 atoms, 180 k-points, spin-polarised): 81 s on 16 vCPUs (AMD EPYC)."]}}